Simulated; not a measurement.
{"series": "Thermal ALD on Mo₃Si(110) from MoF5", "what_changes": "the co-reactant", "about": "These values are gathered from the members' own records, and the series may have further members that aren't given here. A pair of members is compared in the methods that have both. The methods disagree on it if two put it in opposite orders, each by more than any stated margin, and it's otherwise too close to tell if one is within that margin. Signs are counted likewise. A percentage is null where the mean size is within the margin. Agreement between methods doesn't show that they're right.", "quantities": [{"quantity": "the lowest temperature at which the film grows, limited or not, in K", "methods_and_checks": ["Our own mean-field simulations of thermal ALD on one face of the film, every 25 °C from 50 to 650 °C, with rate constants from plane-wave DFT: rev-vdW-DF2's structures and vibrations, and each functional's single points. Doses are 10 Pa of the precursor for 2 s and 100 Pa of each co-reactant for 10 s. optB88-vdW is close kin to rev-vdW-DF2, and RPBE has no dispersion, which can give a molecule a false barrier to landing. The model has only the film's own surface and buries free carbon only where a quantity says so, so it can miss the decomposition that ends a real window. It assumes that by-products never return, so that an uphill cycle can run, that a dose of Si or B limits itself, and that just one layer of a compound film can react in a cycle, and mixes freely. It also assumes that H and a co-reactant's own species don't crowd the precursor's, though in DFT's layers they do. Many windows rest on that, so a note gives rev-vdW-DF2's value with shared crowding where it differs. Each cycle has its own list of steps, whose choice can change a carbon-bearing precursor's growth hundreds of times, and decide whether there is any. A full layer can jam, since a step's products need their whole size in it, which can give a false lack of growth. Growth can be very sensitive to those sizes: making one residue 7% smaller cut one cycle's a hundredfold, and giving fragments that differ only in H their own sizes, in place of one, moved some onsets by over 200 K, in several functionals alike. Growth counts as the film's where it's near its composition, the precursor doesn't go on depositing with its residues, and no one foreign solid stays favoured, with over one atom a nm² of its foreign elements on the face, through all the doses (in unlimited growth, the precursor's) of the last cycle, or of most of the last ones where they swing. One usually is after some dose, so a real film may be impure. Growth doesn't count as self-limited where a longer dose of the precursor, or of a co-reactant with Al or Zn, was found to raise the deposit steeply, to several layers. All four functionals put every checked deposition from a halide, a carbonyl or RuO4 too far uphill, by about half of its enthalpy's mean size, so a lack of growth, or etching, may be false even where they agree. This model missed our pass mark against published processes (70% of each outcome right, and temperatures within 50 K, better than guessing their median and 75% in order). So did an earlier version, whose cases guided its changes. It ran at its own doses, on flat faces, and is fitted to no case, but wasn't built blind to any. Growth counted, self-limited or not, at any temperature that the paper tried, unless one foreign solid stayed favoured. The figures are rev-vdW-DF2's. Its new cases are too few for a pass. Of 6 processes that grew the metal, it grew it in 3, but all of those are just old cases with one more dose. In 6 that grew an oxide or a nitride, it grew no metal, but nothing else either. For 7 precursors, its temperatures of decomposition were a mean 219 K from the published ones (42% of the absolute temperature; +162 K with its sign), or 120 K (23%; +40 K) if their carbon can become graphite, against 85 K for guessing their median. Many of the published ones are only upper bounds, and one is disputed. On the old cases, which are no test of the changes, it grew the metal in 19 of the 24 that did (RPBE in 4, and rev-vdW-DF2 in 2 if every adsorbate crowds every other), and wrongly in 3 of the 11 that didn't. It was off by 78 K (16%; +58 K) in 18 lowest reported temperatures of growth, against 47 K for guessing, and by 267 K (50%; +255 K) in 8 of decomposition, or 126 K (24%; +37 K) with graphite, against 86 K. Temperatures outside 50 to 650 °C count as those ends, and without graphite 9 of the 15 precursors didn't decompose below 650 °C. Most of the processes that grew the metal burn the ligands of Ru, Rh or Ir, and none confirms the model's growth from a chloride, or of a silicide or an aluminide. The model also missed our pass mark on published processes for Co, Cu, Ni, Pt, W and four nitrides, with no silicide or aluminide among them. They were listed beforehand, but the model was then changed after runs on closely related cycles, and a few weren't calculated. In rev-vdW-DF2 it grew the metal in 13 of 15 that did (7 if every adsorbate crowds every other, and 4 in RPBE), though two of those were only a Cu precursor's own decomposition. The count stayed at 13 until more of nitrogen's steps were added, which made it 14, but that came after these results had been seen, so the gain is no test. It grew the metal in just 2 of 12 more that had been set aside as poorer tests. It grew a conducting nitride in 2 of 10 that did, and only from 450 °C. Of 28 that gave an oxide, another nitride or nothing, it wrongly grew the conductor in 11 (4 with that crowding), and nothing in 14. With O₂ or O₃ as the only co-reactant, all 12 processes of Co, Cu, Ni and W really gave oxides, but it gave the metal in 7. It was off by a mean 122 K (23% of the absolute temperature; +89 K with its sign) in 11 lowest reported temperatures of growth, most of all on the nitrides, against 79 K for guessing their median. In 11 temperatures of decomposition, many only bounds and none on Cu or Ni, it was off by 264 K (51%; +264 K), or 135 K (26%; +84 K) with graphite, against 66 K. Those figures count as 650 °C the 2 that didn't grow below that, and the 7 that didn't decompose (1 with graphite)."], "members": [{"member": "Si2Cl6 and then H2", "note": "None up to 923 K in r²SCAN+rVV10, optB88-vdW and RPBE. With shared crowding, none. MoF4 leaves as fast as its vapour pressure in the model allows at 100 to 125 °C in rev-vdW-DF2; 200 to 250 °C in r²SCAN+rVV10; 150 to 200 °C in optB88-vdW. That rate is an upper bound, and the pressure can be several powers of ten off, so any etching, onset or end of growth there is unsure. Up to 400 °C the film is etched as MoF4 in only some functionals (300 to 400 °C in RPBE), so that may be their error. Near or below the simulated amounts of F*, DFT's layers rebuild the face or react, so their saturation is unsure, and a real face may go on reacting.", "rev-vdW-DF2": 798.0}, {"member": "Si2H6", "note": "None up to 923 K in rev-vdW-DF2, r²SCAN+rVV10, optB88-vdW and RPBE. MoF4 leaves as fast as its vapour pressure in the model allows at 100 °C in rev-vdW-DF2; 200 to 250 °C in r²SCAN+rVV10; 150 to 200 °C in optB88-vdW. That rate is an upper bound, and the pressure can be several powers of ten off, so any etching, onset or end of growth there is unsure. In rev-vdW-DF2 at 175 to 400 °C a dose converts or removes nearly all of the main solid in the one layer within reach, so with a deeper reach it might go on. Near or below the simulated amounts of F*, DFT's layers rebuild the face or react, so their saturation is unsure, and a real face may go on reacting."}, {"member": "Si3H8", "note": "None up to 923 K in rev-vdW-DF2, r²SCAN+rVV10, optB88-vdW and RPBE. MoF4 leaves as fast as its vapour pressure in the model allows at 100 °C in rev-vdW-DF2; 200 to 250 °C in r²SCAN+rVV10; 150 to 200 °C in optB88-vdW. That rate is an upper bound, and the pressure can be several powers of ten off, so any etching, onset or end of growth there is unsure. In rev-vdW-DF2 at 175 to 400 °C a dose converts or removes nearly all of the main solid in the one layer within reach, so with a deeper reach it might go on. Near or below the simulated amounts of F*, DFT's layers rebuild the face or react, so their saturation is unsure, and a real face may go on reacting."}, {"member": "SiCl4 and then H2", "note": "None up to 923 K in rev-vdW-DF2, r²SCAN+rVV10, optB88-vdW and RPBE. MoF4 leaves as fast as its vapour pressure in the model allows at 100 to 125 °C in rev-vdW-DF2; 200 to 250 °C in r²SCAN+rVV10; 150 to 175 °C in optB88-vdW. That rate is an upper bound, and the pressure can be several powers of ten off, so any etching, onset or end of growth there is unsure. Up to 400 °C the film is etched as MoF4 in only some functionals (300 to 400 °C in RPBE), so that may be their error. Near or below the simulated amounts of F*, DFT's layers rebuild the face or react, so their saturation is unsure, and a real face may go on reacting."}, {"member": "SiH2Cl2", "note": "None up to 923 K in rev-vdW-DF2, r²SCAN+rVV10, optB88-vdW and RPBE. MoF4 leaves as fast as its vapour pressure in the model allows at 100 and 150 °C in rev-vdW-DF2; 200 to 250 °C in r²SCAN+rVV10; 150 to 200 °C in optB88-vdW. That rate is an upper bound, and the pressure can be several powers of ten off, so any etching, onset or end of growth there is unsure. In rev-vdW-DF2 at 175 to 400 °C a dose converts or removes nearly all of the main solid in the one layer within reach, so with a deeper reach it might go on. Near or below the simulated amounts of F*, DFT's layers rebuild the face or react, so their saturation is unsure, and a real face may go on reacting."}, {"member": "SiH2I2", "note": "None up to 923 K in rev-vdW-DF2, r²SCAN+rVV10, optB88-vdW and RPBE. MoF4 leaves as fast as its vapour pressure in the model allows at 100 °C in rev-vdW-DF2; 200 to 250 °C in r²SCAN+rVV10; 150 to 200 °C in optB88-vdW. That rate is an upper bound, and the pressure can be several powers of ten off, so any etching, onset or end of growth there is unsure. In rev-vdW-DF2 at 175 to 400 °C a dose converts or removes nearly all of the main solid in the one layer within reach, so with a deeper reach it might go on. Near or below the simulated amounts of F*, DFT's layers rebuild the face or react, so their saturation is unsure, and a real face may go on reacting."}, {"member": "SiH3CH3", "note": "None up to 923 K in rev-vdW-DF2, r²SCAN+rVV10, optB88-vdW and RPBE. With shared crowding, 373 K. The cycles already deposit from 348 K in optB88-vdW (solid C) and 423 K in RPBE (solid C), and only the favouring of that solid keeps this from counting. How much of it would form wasn't calculated. MoF4 leaves as fast as its vapour pressure in the model allows at 100 °C in rev-vdW-DF2; 200 to 250 °C in r²SCAN+rVV10; 150 to 200 °C in optB88-vdW. That rate is an upper bound, and the pressure can be several powers of ten off, so any etching, onset or end of growth there is unsure. In rev-vdW-DF2 at 300 to 400 °C a dose converts or removes nearly all of the main solid in the one layer within reach, so with a deeper reach it might go on. Near or below the simulated amounts of F*, DFT's layers rebuild the face or react, so their saturation is unsure, and a real face may go on reacting."}, {"member": "SiH3Cl", "note": "None up to 923 K in rev-vdW-DF2, r²SCAN+rVV10, optB88-vdW and RPBE. MoF4 leaves as fast as its vapour pressure in the model allows at 100 °C in rev-vdW-DF2; 200 to 250 °C in r²SCAN+rVV10; 150 to 200 °C in optB88-vdW. That rate is an upper bound, and the pressure can be several powers of ten off, so any etching, onset or end of growth there is unsure. In rev-vdW-DF2 at 175 to 400 °C a dose converts or removes nearly all of the main solid in the one layer within reach, so with a deeper reach it might go on. Near or below the simulated amounts of F*, DFT's layers rebuild the face or react, so their saturation is unsure, and a real face may go on reacting."}, {"member": "SiH3N(CH3)2", "note": "None up to 923 K in rev-vdW-DF2, r²SCAN+rVV10, optB88-vdW and RPBE. MoF4 leaves as fast as its vapour pressure in the model allows at 100 °C in rev-vdW-DF2; 200 to 250 °C in r²SCAN+rVV10; 150 to 200 °C in optB88-vdW. That rate is an upper bound, and the pressure can be several powers of ten off, so any etching, onset or end of growth there is unsure. In rev-vdW-DF2 at 225 to 400 °C a dose converts or removes nearly all of the main solid in the one layer within reach, so with a deeper reach it might go on. Near or below the simulated amounts of F*, DFT's layers rebuild the face or react, so their saturation is unsure, and a real face may go on reacting."}, {"member": "SiH4", "note": "None up to 923 K in rev-vdW-DF2, r²SCAN+rVV10, optB88-vdW and RPBE. MoF4 leaves as fast as its vapour pressure in the model allows at 100 °C in rev-vdW-DF2; 200 to 250 °C in r²SCAN+rVV10; 150 to 200 °C in optB88-vdW. That rate is an upper bound, and the pressure can be several powers of ten off, so any etching, onset or end of growth there is unsure. In rev-vdW-DF2 at 175 to 400 °C a dose converts or removes nearly all of the main solid in the one layer within reach, so with a deeper reach it might go on. Near or below the simulated amounts of F*, DFT's layers rebuild the face or react, so their saturation is unsure, and a real face may go on reacting."}, {"member": "SiH4 and then H2", "note": "None up to 923 K in rev-vdW-DF2, r²SCAN+rVV10, optB88-vdW and RPBE. MoF4 leaves as fast as its vapour pressure in the model allows at 100 °C in rev-vdW-DF2; 200 to 250 °C in r²SCAN+rVV10; 150 to 200 °C in optB88-vdW. That rate is an upper bound, and the pressure can be several powers of ten off, so any etching, onset or end of growth there is unsure. In rev-vdW-DF2 at 175 to 400 °C a dose converts or removes nearly all of the main solid in the one layer within reach, so with a deeper reach it might go on. Near or below the simulated amounts of F*, DFT's layers rebuild the face or react, so their saturation is unsure, and a real face may go on reacting."}, {"member": "SiHCl3 and then H2", "note": "None up to 923 K in rev-vdW-DF2, r²SCAN+rVV10 and RPBE. MoF4 leaves as fast as its vapour pressure in the model allows at 100 to 125 °C in rev-vdW-DF2; 200 to 250 °C in r²SCAN+rVV10; 150 to 200 °C in optB88-vdW. That rate is an upper bound, and the pressure can be several powers of ten off, so any etching, onset or end of growth there is unsure. At 275 °C in r²SCAN+rVV10 the cycles don't settle, but swing, and their mean is given. Such swings need the model's uniform layer, and may not be real. In rev-vdW-DF2 at 325 to 400 °C a dose converts or removes nearly all of the main solid in the one layer within reach, so with a deeper reach it might go on. Near or below the simulated amounts of F*, DFT's layers rebuild the face or react, so their saturation is unsure, and a real face may go on reacting.", "optB88-vdW": 898.0}]}, {"quantity": "the width of the film's window of self-limited growth up to 400 °C, in K (25 for each temperature in it)", "methods_and_checks": ["Our own mean-field simulations of thermal ALD on one face of the film, every 25 °C from 50 to 650 °C, with rate constants from plane-wave DFT: rev-vdW-DF2's structures and vibrations, and each functional's single points. Doses are 10 Pa of the precursor for 2 s and 100 Pa of each co-reactant for 10 s. optB88-vdW is close kin to rev-vdW-DF2, and RPBE has no dispersion, which can give a molecule a false barrier to landing. The model has only the film's own surface and buries free carbon only where a quantity says so, so it can miss the decomposition that ends a real window. It assumes that by-products never return, so that an uphill cycle can run, that a dose of Si or B limits itself, and that just one layer of a compound film can react in a cycle, and mixes freely. It also assumes that H and a co-reactant's own species don't crowd the precursor's, though in DFT's layers they do. Many windows rest on that, so a note gives rev-vdW-DF2's value with shared crowding where it differs. Each cycle has its own list of steps, whose choice can change a carbon-bearing precursor's growth hundreds of times, and decide whether there is any. A full layer can jam, since a step's products need their whole size in it, which can give a false lack of growth. Growth can be very sensitive to those sizes: making one residue 7% smaller cut one cycle's a hundredfold, and giving fragments that differ only in H their own sizes, in place of one, moved some onsets by over 200 K, in several functionals alike. Growth counts as the film's where it's near its composition, the precursor doesn't go on depositing with its residues, and no one foreign solid stays favoured, with over one atom a nm² of its foreign elements on the face, through all the doses (in unlimited growth, the precursor's) of the last cycle, or of most of the last ones where they swing. One usually is after some dose, so a real film may be impure. Growth doesn't count as self-limited where a longer dose of the precursor, or of a co-reactant with Al or Zn, was found to raise the deposit steeply, to several layers. All four functionals put every checked deposition from a halide, a carbonyl or RuO4 too far uphill, by about half of its enthalpy's mean size, so a lack of growth, or etching, may be false even where they agree. This model missed our pass mark against published processes (70% of each outcome right, and temperatures within 50 K, better than guessing their median and 75% in order). So did an earlier version, whose cases guided its changes. It ran at its own doses, on flat faces, and is fitted to no case, but wasn't built blind to any. Growth counted, self-limited or not, at any temperature that the paper tried, unless one foreign solid stayed favoured. The figures are rev-vdW-DF2's. Its new cases are too few for a pass. Of 6 processes that grew the metal, it grew it in 3, but all of those are just old cases with one more dose. In 6 that grew an oxide or a nitride, it grew no metal, but nothing else either. For 7 precursors, its temperatures of decomposition were a mean 219 K from the published ones (42% of the absolute temperature; +162 K with its sign), or 120 K (23%; +40 K) if their carbon can become graphite, against 85 K for guessing their median. Many of the published ones are only upper bounds, and one is disputed. On the old cases, which are no test of the changes, it grew the metal in 19 of the 24 that did (RPBE in 4, and rev-vdW-DF2 in 2 if every adsorbate crowds every other), and wrongly in 3 of the 11 that didn't. It was off by 78 K (16%; +58 K) in 18 lowest reported temperatures of growth, against 47 K for guessing, and by 267 K (50%; +255 K) in 8 of decomposition, or 126 K (24%; +37 K) with graphite, against 86 K. Temperatures outside 50 to 650 °C count as those ends, and without graphite 9 of the 15 precursors didn't decompose below 650 °C. Most of the processes that grew the metal burn the ligands of Ru, Rh or Ir, and none confirms the model's growth from a chloride, or of a silicide or an aluminide. The model also missed our pass mark on published processes for Co, Cu, Ni, Pt, W and four nitrides, with no silicide or aluminide among them. They were listed beforehand, but the model was then changed after runs on closely related cycles, and a few weren't calculated. In rev-vdW-DF2 it grew the metal in 13 of 15 that did (7 if every adsorbate crowds every other, and 4 in RPBE), though two of those were only a Cu precursor's own decomposition. The count stayed at 13 until more of nitrogen's steps were added, which made it 14, but that came after these results had been seen, so the gain is no test. It grew the metal in just 2 of 12 more that had been set aside as poorer tests. It grew a conducting nitride in 2 of 10 that did, and only from 450 °C. Of 28 that gave an oxide, another nitride or nothing, it wrongly grew the conductor in 11 (4 with that crowding), and nothing in 14. With O₂ or O₃ as the only co-reactant, all 12 processes of Co, Cu, Ni and W really gave oxides, but it gave the metal in 7. It was off by a mean 122 K (23% of the absolute temperature; +89 K with its sign) in 11 lowest reported temperatures of growth, most of all on the nitrides, against 79 K for guessing their median. In 11 temperatures of decomposition, many only bounds and none on Cu or Ni, it was off by 264 K (51%; +264 K), or 135 K (26%; +84 K) with graphite, against 66 K. Those figures count as 650 °C the 2 that didn't grow below that, and the 7 that didn't decompose (1 with graphite)."], "members": [{"member": "Si2Cl6 and then H2", "note": "MoF4 leaves as fast as its vapour pressure in the model allows at 100 to 125 °C in rev-vdW-DF2; 200 to 250 °C in r²SCAN+rVV10; 150 to 200 °C in optB88-vdW. That rate is an upper bound, and the pressure can be several powers of ten off, so any etching, onset or end of growth there is unsure. Up to 400 °C the film is etched as MoF4 in only some functionals (300 to 400 °C in RPBE), so that may be their error. Near or below the simulated amounts of F*, DFT's layers rebuild the face or react, so their saturation is unsure, and a real face may go on reacting.", "rev-vdW-DF2": 0.0, "r²SCAN+rVV10": 0.0, "optB88-vdW": 0.0, "RPBE": 0.0}, {"member": "Si2H6", "note": "MoF4 leaves as fast as its vapour pressure in the model allows at 100 °C in rev-vdW-DF2; 200 to 250 °C in r²SCAN+rVV10; 150 to 200 °C in optB88-vdW. That rate is an upper bound, and the pressure can be several powers of ten off, so any etching, onset or end of growth there is unsure. In rev-vdW-DF2 at 175 to 400 °C a dose converts or removes nearly all of the main solid in the one layer within reach, so with a deeper reach it might go on. Near or below the simulated amounts of F*, DFT's layers rebuild the face or react, so their saturation is unsure, and a real face may go on reacting.", "rev-vdW-DF2": 0.0, "r²SCAN+rVV10": 0.0, "optB88-vdW": 0.0, "RPBE": 0.0}, {"member": "Si3H8", "note": "MoF4 leaves as fast as its vapour pressure in the model allows at 100 °C in rev-vdW-DF2; 200 to 250 °C in r²SCAN+rVV10; 150 to 200 °C in optB88-vdW. That rate is an upper bound, and the pressure can be several powers of ten off, so any etching, onset or end of growth there is unsure. In rev-vdW-DF2 at 175 to 400 °C a dose converts or removes nearly all of the main solid in the one layer within reach, so with a deeper reach it might go on. Near or below the simulated amounts of F*, DFT's layers rebuild the face or react, so their saturation is unsure, and a real face may go on reacting.", "rev-vdW-DF2": 0.0, "r²SCAN+rVV10": 0.0, "optB88-vdW": 0.0, "RPBE": 0.0}, {"member": "SiCl4 and then H2", "note": "MoF4 leaves as fast as its vapour pressure in the model allows at 100 to 125 °C in rev-vdW-DF2; 200 to 250 °C in r²SCAN+rVV10; 150 to 175 °C in optB88-vdW. That rate is an upper bound, and the pressure can be several powers of ten off, so any etching, onset or end of growth there is unsure. Up to 400 °C the film is etched as MoF4 in only some functionals (300 to 400 °C in RPBE), so that may be their error. Near or below the simulated amounts of F*, DFT's layers rebuild the face or react, so their saturation is unsure, and a real face may go on reacting.", "rev-vdW-DF2": 0.0, "r²SCAN+rVV10": 0.0, "optB88-vdW": 0.0, "RPBE": 0.0}, {"member": "SiH2Cl2", "note": "MoF4 leaves as fast as its vapour pressure in the model allows at 100 and 150 °C in rev-vdW-DF2; 200 to 250 °C in r²SCAN+rVV10; 150 to 200 °C in optB88-vdW. That rate is an upper bound, and the pressure can be several powers of ten off, so any etching, onset or end of growth there is unsure. In rev-vdW-DF2 at 175 to 400 °C a dose converts or removes nearly all of the main solid in the one layer within reach, so with a deeper reach it might go on. Near or below the simulated amounts of F*, DFT's layers rebuild the face or react, so their saturation is unsure, and a real face may go on reacting.", "rev-vdW-DF2": 0.0, "r²SCAN+rVV10": 0.0, "optB88-vdW": 0.0, "RPBE": 0.0}, {"member": "SiH2I2", "note": "MoF4 leaves as fast as its vapour pressure in the model allows at 100 °C in rev-vdW-DF2; 200 to 250 °C in r²SCAN+rVV10; 150 to 200 °C in optB88-vdW. That rate is an upper bound, and the pressure can be several powers of ten off, so any etching, onset or end of growth there is unsure. In rev-vdW-DF2 at 175 to 400 °C a dose converts or removes nearly all of the main solid in the one layer within reach, so with a deeper reach it might go on. Near or below the simulated amounts of F*, DFT's layers rebuild the face or react, so their saturation is unsure, and a real face may go on reacting.", "rev-vdW-DF2": 0.0, "r²SCAN+rVV10": 0.0, "optB88-vdW": 0.0, "RPBE": 0.0}, {"member": "SiH3CH3", "note": "With shared crowding, 25 K. MoF4 leaves as fast as its vapour pressure in the model allows at 100 °C in rev-vdW-DF2; 200 to 250 °C in r²SCAN+rVV10; 150 to 200 °C in optB88-vdW. That rate is an upper bound, and the pressure can be several powers of ten off, so any etching, onset or end of growth there is unsure. In rev-vdW-DF2 at 300 to 400 °C a dose converts or removes nearly all of the main solid in the one layer within reach, so with a deeper reach it might go on. Near or below the simulated amounts of F*, DFT's layers rebuild the face or react, so their saturation is unsure, and a real face may go on reacting.", "rev-vdW-DF2": 0.0, "r²SCAN+rVV10": 0.0, "optB88-vdW": 0.0, "RPBE": 0.0}, {"member": "SiH3Cl", "note": "MoF4 leaves as fast as its vapour pressure in the model allows at 100 °C in rev-vdW-DF2; 200 to 250 °C in r²SCAN+rVV10; 150 to 200 °C in optB88-vdW. That rate is an upper bound, and the pressure can be several powers of ten off, so any etching, onset or end of growth there is unsure. In rev-vdW-DF2 at 175 to 400 °C a dose converts or removes nearly all of the main solid in the one layer within reach, so with a deeper reach it might go on. Near or below the simulated amounts of F*, DFT's layers rebuild the face or react, so their saturation is unsure, and a real face may go on reacting.", "rev-vdW-DF2": 0.0, "r²SCAN+rVV10": 0.0, "optB88-vdW": 0.0, "RPBE": 0.0}, {"member": "SiH3N(CH3)2", "note": "MoF4 leaves as fast as its vapour pressure in the model allows at 100 °C in rev-vdW-DF2; 200 to 250 °C in r²SCAN+rVV10; 150 to 200 °C in optB88-vdW. That rate is an upper bound, and the pressure can be several powers of ten off, so any etching, onset or end of growth there is unsure. In rev-vdW-DF2 at 225 to 400 °C a dose converts or removes nearly all of the main solid in the one layer within reach, so with a deeper reach it might go on. Near or below the simulated amounts of F*, DFT's layers rebuild the face or react, so their saturation is unsure, and a real face may go on reacting.", "rev-vdW-DF2": 0.0, "r²SCAN+rVV10": 0.0, "optB88-vdW": 0.0, "RPBE": 0.0}, {"member": "SiH4", "note": "MoF4 leaves as fast as its vapour pressure in the model allows at 100 °C in rev-vdW-DF2; 200 to 250 °C in r²SCAN+rVV10; 150 to 200 °C in optB88-vdW. That rate is an upper bound, and the pressure can be several powers of ten off, so any etching, onset or end of growth there is unsure. In rev-vdW-DF2 at 175 to 400 °C a dose converts or removes nearly all of the main solid in the one layer within reach, so with a deeper reach it might go on. Near or below the simulated amounts of F*, DFT's layers rebuild the face or react, so their saturation is unsure, and a real face may go on reacting.", "rev-vdW-DF2": 0.0, "r²SCAN+rVV10": 0.0, "optB88-vdW": 0.0, "RPBE": 0.0}, {"member": "SiH4 and then H2", "note": "MoF4 leaves as fast as its vapour pressure in the model allows at 100 °C in rev-vdW-DF2; 200 to 250 °C in r²SCAN+rVV10; 150 to 200 °C in optB88-vdW. That rate is an upper bound, and the pressure can be several powers of ten off, so any etching, onset or end of growth there is unsure. In rev-vdW-DF2 at 175 to 400 °C a dose converts or removes nearly all of the main solid in the one layer within reach, so with a deeper reach it might go on. Near or below the simulated amounts of F*, DFT's layers rebuild the face or react, so their saturation is unsure, and a real face may go on reacting.", "rev-vdW-DF2": 0.0, "r²SCAN+rVV10": 0.0, "optB88-vdW": 0.0, "RPBE": 0.0}, {"member": "SiHCl3 and then H2", "note": "MoF4 leaves as fast as its vapour pressure in the model allows at 100 to 125 °C in rev-vdW-DF2; 200 to 250 °C in r²SCAN+rVV10; 150 to 200 °C in optB88-vdW. That rate is an upper bound, and the pressure can be several powers of ten off, so any etching, onset or end of growth there is unsure. At 275 °C in r²SCAN+rVV10 the cycles don't settle, but swing, and their mean is given. Such swings need the model's uniform layer, and may not be real. In rev-vdW-DF2 at 325 to 400 °C a dose converts or removes nearly all of the main solid in the one layer within reach, so with a deeper reach it might go on. Near or below the simulated amounts of F*, DFT's layers rebuild the face or react, so their saturation is unsure, and a real face may go on reacting.", "rev-vdW-DF2": 0.0, "r²SCAN+rVV10": 0.0, "optB88-vdW": 0.0, "RPBE": 0.0}], "agreement": {"margin": 25.0, "all methods but RPBE": {"on_each_member's_sign": {"agree": 0, "disagree": 0, "too_close_to_tell": 12}, "on_each_pair's_order": {"agree": 0, "disagree": 0, "too_close_to_tell": 66}}, "all methods": {"on_each_member's_sign": {"agree": 0, "disagree": 0, "too_close_to_tell": 12}, "on_each_pair's_order": {"agree": 0, "disagree": 0, "too_close_to_tell": 66}}, "r²SCAN+rVV10 against rev-vdW-DF2": {"on_each_member's_sign": {"agree": 0, "disagree": 0, "too_close_to_tell": 12}, "on_each_pair's_order": {"agree": 0, "disagree": 0, "too_close_to_tell": 66}, "mean_difference": 0.0, "mean_absolute_difference_as_percent_of_the_mean_size": null, "mean_absolute_difference_in_changes_between_members_as_percent_of_their_mean_size": null}, "optB88-vdW against rev-vdW-DF2": {"on_each_member's_sign": {"agree": 0, "disagree": 0, "too_close_to_tell": 12}, "on_each_pair's_order": {"agree": 0, "disagree": 0, "too_close_to_tell": 66}, "mean_difference": 0.0, "mean_absolute_difference_as_percent_of_the_mean_size": null, "mean_absolute_difference_in_changes_between_members_as_percent_of_their_mean_size": null}, "RPBE against rev-vdW-DF2": {"on_each_member's_sign": {"agree": 0, "disagree": 0, "too_close_to_tell": 12}, "on_each_pair's_order": {"agree": 0, "disagree": 0, "too_close_to_tell": 66}, "mean_difference": 0.0, "mean_absolute_difference_as_percent_of_the_mean_size": null, "mean_absolute_difference_in_changes_between_members_as_percent_of_their_mean_size": null}}}]}